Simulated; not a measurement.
{"formula": "CsTlVS3", "space_group": "P-1", "property": "magnetic ground state among collinear orders", "method": {"name": "r²SCAN+rVV10", "program": "dft", "known_error": "On insulators without a U in our tests, it told rightly whether a magnet has a net moment or is an antiferromagnet in 124 of 135, missed measured ordered moments by 0.4 μB on average, and gave an order to 9 of 22 that really have none. Its competing phases and elements may have used any of our builds. Put on one zero, their energies agreed within 0.13 meV per atom in nine of ten, but about one magnetic run in fifty ended in another state."}, "notes": ["The values leave out spin–orbit coupling.", "Without spin–orbit coupling, a narrow gap in r²SCAN+rVV10 of a compound of Sb, Te, Hg or Tl can be too wide as well as too narrow."], "caution": "Some of these results are doubtful; see the notes after them.", "values": {"magnetic_order": "none", "kind_of_order_is_decided_in_this_method": true, "net_moment_μB_per_formula_unit": 0.0, "list_of_orders": [{"order": "no moments", "energy_meV_per_magnetic_atom": 0}, {"order": "parallel spins (0.9 μB on V)", "energy_meV_per_magnetic_atom": 157}]}, "structure": {"cell": {"a": 7.026, "b": 7.851, "c": 8.469, "alpha": 72.87, "beta": 64.9, "gamma": 57.38}, "sites": [["Cs", "2i", 0.1721, 0.4132, 0.1761], ["Tl", "2i", 0.4007, 0.8158, 0.379], ["V", "2i", 0.1086, 0.9518, 0.8292], ["S", "2i", 0.0708, 0.1656, 0.6016], ["S", "2i", 0.244, 0.0184, 0.9858], ["S", "2i", 0.3414, 0.6487, 0.7475]], "relaxed_in": "r²SCAN+rVV10", "starting_structure": "a guess, made by putting other elements into another crystal's structure, and relaxing or resizing it with learned potentials"}, "ground_state": {"method": "r²SCAN+rVV10", "program": "dft", "energy_above_hull_meV_per_atom": 12}, "notes_on_the_results": {"notes": ["By their coarse meshes of k-points, the list's energies can be several meV off.", "This is the lowest state found from three collinear starts. The list's distances and energies, per V, are from rougher runs with fewer k-points, on the structure relaxed from parallel spins. In the list, the state at +157 is a metal."]}}